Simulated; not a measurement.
{"series": "Re clusters on monolayer MoSe₂", "what_changes": "the number of atoms", "about": "These values are gathered from the members' own records, and the series may have further members that aren't given here. A pair of members is compared in the methods that have both. The methods disagree on it if two put it in opposite orders, each by more than any stated margin, and it's otherwise too close to tell if one is within that margin. Signs are counted likewise. A percentage is null where the mean size is within the margin. Agreement between methods doesn't show that they're right.", "quantities": [{"quantity": "heaped less flat, for the whole cluster (positive if flat is lower), in eV", "methods_and_checks": ["Slab DFT in our DFT code, on the lowest flat and heaped clusters that a search with learned potentials and DFT found. Each semilocal method relaxed those, and any hybrid's or VASP's values are single points. A positive binding is a gain. One that breaks or much stretches a bond of the slab counts as reacted, and is used only where no other was found, or where most clusters react. A cluster is heaped if an atom sits on top of others, or stands over 1.2 Å above one and clearly further from the slab, so an upright one counts. Any other is called flat, and can be tilted, puckered or even three-dimensional. Either may be a saddle. This method missed our own marks against measurements. In r²SCAN+rVV10, dimers' binding on metals had a median error of 47% (0.09 eV; always guessing the measured median gives 34%), too strong in 6 of 14, with the right sign in 10 of 11 changes over 0.1 eV. Lone atoms' binding, nearly all on metals, had a median error of 26% (0.53 eV; always guessing the measured median gives 15%), too strong in 21 of 26, with the right sign in 48 of 62 changes over 0.1 eV. Whether the flat cluster of six is the lower gave the observed wetting in 50 of 59 pairs, and wrongly said 'wets' in 9 and 'does not wet' in 0, while guessing that metals alone are wetted gets 50. No nitride, silica or passivated face was among these. The search can miss a form's lowest cluster, and the slab, its mesh or a sheet's cell can be too small. A search of twice the effort from another seed, on 25 random pairs whose surface mostly stays intact, ended over 0.1 eV lower for 8 of 129 structures and as much higher for 1 (by at most 1.2 eV, or 11% of that one's binding against free atoms). It found 6 forms that the first hadn't, and missed 3. With a denser mesh (and a metal one layer thicker) or a wider sheet, the binding per atom of 12 clusters of four against free atoms moved by at most 0.09 eV (2%). Heaped less flat moved by at most 0.11 eV (10% of its mean size), but for one case whose new search missed the lowest heap, by 2.0 eV."], "members": [{"member": "2 atoms", "note": "Its flat form's atoms differ in height by 0.8 Å, so that form isn't a level layer. A reacted structure lies 3.3 eV lower in r²SCAN+rVV10. Its own record lists doubts.", "r²SCAN+rVV10": -0.64, "PBEsol": -0.51, "rev-vdW-DF2": -0.52, "HSE06+D3(BJ)": -0.66}, {"member": "3 atoms", "note": "A reacted structure lies 2.5 eV lower in r²SCAN+rVV10. Its own record lists doubts.", "r²SCAN+rVV10": -0.97, "PBEsol": -1.57, "rev-vdW-DF2": -1.24}, {"member": "4 atoms", "note": "A reacted structure lies 3.2 eV lower in r²SCAN+rVV10. Its own record lists doubts.", "r²SCAN+rVV10": -0.69, "PBEsol": -1.32, "rev-vdW-DF2": -0.75, "HSE06+D3(BJ)": -0.41}, {"member": "5 atoms", "note": "Its own record lists doubts.", "r²SCAN+rVV10": -1.91, "PBEsol": -2.29, "rev-vdW-DF2": -1.81}, {"member": "6 atoms", "note": "Its own record lists doubts.", "r²SCAN+rVV10": -3.22, "PBEsol": -3.34, "rev-vdW-DF2": -2.87, "HSE06+D3(BJ)": -2.9}], "agreement": {"margin": 0.05, "all methods": {"on_each_member's_sign": {"agree": 5, "disagree": 0}, "on_each_pair's_order": {"agree": 9, "disagree": 1}}, "PBEsol against r²SCAN+rVV10": {"on_each_member's_sign": {"agree": 5, "disagree": 0}, "on_each_pair's_order": {"agree": 9, "disagree": 0, "too_close_to_tell": 1}, "mean_difference": -0.32, "mean_absolute_difference_as_percent_of_the_mean_size": 25.0, "mean_absolute_difference_in_changes_between_members_as_percent_of_their_mean_size": 31.3}, "rev-vdW-DF2 against r²SCAN+rVV10": {"on_each_member's_sign": {"agree": 5, "disagree": 0}, "on_each_pair's_order": {"agree": 9, "disagree": 0, "too_close_to_tell": 1}, "mean_difference": 0.048, "mean_absolute_difference_as_percent_of_the_mean_size": 12.1, "mean_absolute_difference_in_changes_between_members_as_percent_of_their_mean_size": 22.3}, "HSE06+D3(BJ) against r²SCAN+rVV10": {"on_each_member's_sign": {"agree": 3, "disagree": 0}, "on_each_pair's_order": {"agree": 2, "disagree": 0, "too_close_to_tell": 1}, "mean_difference": 0.193, "mean_absolute_difference_as_percent_of_the_mean_size": 13.6, "mean_absolute_difference_in_changes_between_members_as_percent_of_their_mean_size": 13.2}}}, {"quantity": "binding of the last atom, against a lone adatom, in eV", "methods_and_checks": ["Slab DFT in our DFT code, on the lowest flat and heaped clusters that a search with learned potentials and DFT found. Each semilocal method relaxed those, and any hybrid's or VASP's values are single points. A positive binding is a gain. One that breaks or much stretches a bond of the slab counts as reacted, and is used only where no other was found, or where most clusters react. A cluster is heaped if an atom sits on top of others, or stands over 1.2 Å above one and clearly further from the slab, so an upright one counts. Any other is called flat, and can be tilted, puckered or even three-dimensional. Either may be a saddle. This method missed our own marks against measurements. In r²SCAN+rVV10, dimers' binding on metals had a median error of 47% (0.09 eV; always guessing the measured median gives 34%), too strong in 6 of 14, with the right sign in 10 of 11 changes over 0.1 eV. Lone atoms' binding, nearly all on metals, had a median error of 26% (0.53 eV; always guessing the measured median gives 15%), too strong in 21 of 26, with the right sign in 48 of 62 changes over 0.1 eV. Whether the flat cluster of six is the lower gave the observed wetting in 50 of 59 pairs, and wrongly said 'wets' in 9 and 'does not wet' in 0, while guessing that metals alone are wetted gets 50. No nitride, silica or passivated face was among these. The search can miss a form's lowest cluster, and the slab, its mesh or a sheet's cell can be too small. A search of twice the effort from another seed, on 25 random pairs whose surface mostly stays intact, ended over 0.1 eV lower for 8 of 129 structures and as much higher for 1 (by at most 1.2 eV, or 11% of that one's binding against free atoms). It found 6 forms that the first hadn't, and missed 3. With a denser mesh (and a metal one layer thicker) or a wider sheet, the binding per atom of 12 clusters of four against free atoms moved by at most 0.09 eV (2%). Heaped less flat moved by at most 0.11 eV (10% of its mean size), but for one case whose new search missed the lowest heap, by 2.0 eV."], "members": [{"member": "2 atoms", "note": "Its flat form's atoms differ in height by 0.8 Å, so that form isn't a level layer. A reacted structure lies 3.3 eV lower in r²SCAN+rVV10. Its own record lists doubts.", "r²SCAN+rVV10": 3.0, "PBEsol": 3.27, "rev-vdW-DF2": 3.49, "HSE06+D3(BJ)": 2.69}, {"member": "3 atoms", "note": "A reacted structure lies 2.5 eV lower in r²SCAN+rVV10. Its own record lists doubts.", "r²SCAN+rVV10": 3.65, "PBEsol": 4.25, "rev-vdW-DF2": 3.96}, {"member": "4 atoms", "note": "A reacted structure lies 3.2 eV lower in r²SCAN+rVV10. Its own record lists doubts.", "r²SCAN+rVV10": 3.99, "PBEsol": 4.45, "rev-vdW-DF2": 4.16}, {"member": "5 atoms", "note": "Its own record lists doubts.", "r²SCAN+rVV10": 4.19, "PBEsol": 4.41, "rev-vdW-DF2": 4.48}, {"member": "6 atoms", "note": "Its own record lists doubts.", "r²SCAN+rVV10": 5.46, "PBEsol": 5.26, "rev-vdW-DF2": 5.24}], "agreement": {"margin": 0.05, "all methods": {"on_each_member's_sign": {"agree": 5, "disagree": 0}, "on_each_pair's_order": {"agree": 9, "disagree": 0, "too_close_to_tell": 1}}, "PBEsol against r²SCAN+rVV10": {"on_each_member's_sign": {"agree": 5, "disagree": 0}, "on_each_pair's_order": {"agree": 9, "disagree": 0, "too_close_to_tell": 1}, "mean_difference": 0.27, "mean_absolute_difference_as_percent_of_the_mean_size": 8.6, "mean_absolute_difference_in_changes_between_members_as_percent_of_their_mean_size": 33.7}, "rev-vdW-DF2 against r²SCAN+rVV10": {"on_each_member's_sign": {"agree": 5, "disagree": 0}, "on_each_pair's_order": {"agree": 10, "disagree": 0}, "mean_difference": 0.208, "mean_absolute_difference_as_percent_of_the_mean_size": 7.3, "mean_absolute_difference_in_changes_between_members_as_percent_of_their_mean_size": 28.6}}}, {"quantity": "energy per atom over the bulk metal, in eV", "methods_and_checks": ["Slab DFT in our DFT code, on the lowest flat and heaped clusters that a search with learned potentials and DFT found. Each semilocal method relaxed those, and any hybrid's or VASP's values are single points. A positive binding is a gain. One that breaks or much stretches a bond of the slab counts as reacted, and is used only where no other was found, or where most clusters react. A cluster is heaped if an atom sits on top of others, or stands over 1.2 Å above one and clearly further from the slab, so an upright one counts. Any other is called flat, and can be tilted, puckered or even three-dimensional. Either may be a saddle. This method missed our own marks against measurements. In r²SCAN+rVV10, dimers' binding on metals had a median error of 47% (0.09 eV; always guessing the measured median gives 34%), too strong in 6 of 14, with the right sign in 10 of 11 changes over 0.1 eV. Lone atoms' binding, nearly all on metals, had a median error of 26% (0.53 eV; always guessing the measured median gives 15%), too strong in 21 of 26, with the right sign in 48 of 62 changes over 0.1 eV. Whether the flat cluster of six is the lower gave the observed wetting in 50 of 59 pairs, and wrongly said 'wets' in 9 and 'does not wet' in 0, while guessing that metals alone are wetted gets 50. No nitride, silica or passivated face was among these. The search can miss a form's lowest cluster, and the slab, its mesh or a sheet's cell can be too small. A search of twice the effort from another seed, on 25 random pairs whose surface mostly stays intact, ended over 0.1 eV lower for 8 of 129 structures and as much higher for 1 (by at most 1.2 eV, or 11% of that one's binding against free atoms). It found 6 forms that the first hadn't, and missed 3. With a denser mesh (and a metal one layer thicker) or a wider sheet, the binding per atom of 12 clusters of four against free atoms moved by at most 0.09 eV (2%). Heaped less flat moved by at most 0.11 eV (10% of its mean size), but for one case whose new search missed the lowest heap, by 2.0 eV."], "members": [{"member": "2 atoms", "note": "Its flat form's atoms differ in height by 0.8 Å, so that form isn't a level layer. A reacted structure lies 3.3 eV lower in r²SCAN+rVV10. Its own record lists doubts.", "r²SCAN+rVV10": 5.17, "PBEsol": 5.21, "rev-vdW-DF2": 4.95}, {"member": "3 atoms", "note": "A reacted structure lies 2.5 eV lower in r²SCAN+rVV10. Its own record lists doubts.", "r²SCAN+rVV10": 4.45, "PBEsol": 4.34, "rev-vdW-DF2": 4.21}, {"member": "4 atoms", "note": "A reacted structure lies 3.2 eV lower in r²SCAN+rVV10. Its own record lists doubts.", "r²SCAN+rVV10": 4.01, "PBEsol": 3.85, "rev-vdW-DF2": 3.79}, {"member": "5 atoms", "note": "Its own record lists doubts.", "r²SCAN+rVV10": 3.7, "PBEsol": 3.57, "rev-vdW-DF2": 3.48}, {"member": "6 atoms", "note": "Its own record lists doubts.", "r²SCAN+rVV10": 3.29, "PBEsol": 3.24, "rev-vdW-DF2": 3.14}], "agreement": {"margin": 0.04, "all methods": {"on_each_member's_sign": {"agree": 5, "disagree": 0}, "on_each_pair's_order": {"agree": 10, "disagree": 0}}, "PBEsol against r²SCAN+rVV10": {"on_each_member's_sign": {"agree": 5, "disagree": 0}, "on_each_pair's_order": {"agree": 10, "disagree": 0}, "mean_difference": -0.082, "mean_absolute_difference_as_percent_of_the_mean_size": 2.4, "mean_absolute_difference_in_changes_between_members_as_percent_of_their_mean_size": 10.6}, "rev-vdW-DF2 against r²SCAN+rVV10": {"on_each_member's_sign": {"agree": 5, "disagree": 0}, "on_each_pair's_order": {"agree": 10, "disagree": 0}, "mean_difference": -0.21, "mean_absolute_difference_as_percent_of_the_mean_size": 5.1, "mean_absolute_difference_in_changes_between_members_as_percent_of_their_mean_size": 4.0}}}]}